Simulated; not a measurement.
{"property": "energy of a planar fault in a random alloy", "host": "Cu", "host_structure": "fcc", "alloy": "Cu(1−x)Al(x) at x = 0.083", "fault": "midpoint of the slip by 1/6[1 1 -2] on (1 1 1)", "series": ["The midpoint of the slip by 1/6[1 1 -2] on (1 1 1) in fcc Cu(1−x)Al(x)", "The midpoint of the slip by 1/6[1 1 -2] on (1 1 1) in fcc Cu with a guest on a twelfth of the sites of Cu"], "definition": "The energy is the excess over the same cell before it slips, for each unit of area. The midpoint lies at or near the top of the slip's barrier. It's the mean over six planes, each slipped in turn, with no atoms changing places, and so with no segregation. The alloy is taken as random, in the host's structure, and needn't be stable so.", "method": "r²SCAN, with plane waves and PAW, in a leaning periodic cell of 72 atoms with no vacuum, and one fault in its 12 Å. The cell is a special quasirandom one of our own making, with as many guests in each plane, annealed so that their pairs, and the changes in those on slipping, are near a random alloy's. Its volume and atoms were relaxed. After each slip the atoms and the cell's height relaxed again, with each atomic plane's centre held sideways. The plane waves faded out smoothly about a cutoff of 450 eV, with Gaussian smearing of 0.2 eV, and energies are taken to zero width. It was relaxed on 3×3×2 k-points, and its energy is on 6×6×4. The DFT code's search for lower electronic states ran on each final structure, on the coarser mesh, and included magnetic ones. PBEsol and RPBE repeated every slip as single points on r²SCAN's structures, at 360 and 360 eV. The structures were scaled by 0.997 for PBEsol and 1.027 for RPBE, which brings the pure host to that functional's own volume. There is no spin–orbit coupling, and no vibration or temperature. r²SCAN took 3 such cells, from different seeds, and the energy is their mean. The other methods took the first alone, and add r²SCAN's change from that to the mean. The details below are the first's.", "known_errors": "The energy of slip hasn't been checked against measurements. Denser k-meshes moved three metallic alloys' energies by about 2 mJ/m² or less, which is up to a third of a small one. Six pure metals in this short cell were within 3 mJ/m² of their own records, which is 16% for Ag. Dilute cells from different seeds can be alike, and then understate the error. ", "fault_energy_mJ_per_m2": {"r2SCAN": 160, "PBEsol": 162, "RPBE": 135}, "agreement": "The methods agree on the sign. They span 27, or 18% of their mean size.", "by_cell_r2SCAN_mJ_per_m2": [160, 160, 160], "by_slip_mJ_per_m2": {"r2SCAN": [160, 159, 131, 169, 180, 163], "PBEsol": [162, 161, 130, 174, 181, 165], "RPBE": [136, 135, 110, 145, 150, 136]}, "standard_deviation_of_single_slips_r2SCAN_mJ_per_m2": 16.5, "at_the_fault_r2SCAN": {"on_the_coarser_mesh_mJ_per_m2": 159, "expansion_along_the_normal_ang": 0.05, "bonds_across_a_plane": {"Al–Al": {"count": 0.3, "mean_ang": 2.827}, "Al–Cu": {"count": 4.2, "mean_ang": 2.543}, "Cu–Cu": {"count": 21.0, "mean_ang": 2.502}}}, "before_the_slip_r2SCAN": {"a_ang": 3.599, "a_over_the_host's": 1.0064, "bonds_in_the_cell": {"Al–Al": {"count": 2.0, "mean_ang": 2.716}, "Al–Cu": {"count": 68.0, "mean_ang": 2.552}, "Cu–Cu": {"count": 362.0, "mean_ang": 2.543}}, "mean_bader_charges_e": {"Cu": -0.15, "Al": 1.67}, "cell_ang": [[7.634, -4.408, 0.0], [0.0, 8.815, 0.0], [0.0, 0.0, 12.466]], "atoms_ang": ["Cu 1.261 0.734 1.058", "Cu 2.535 2.941 1.045", "Cu 3.802 0.750 1.048", "Cu 5.079 2.949 1.032", "Al 6.356 0.739 1.042", "Cu 0.004 7.343 1.045", "Cu 1.274 5.133 1.036", "Cu 2.534 -1.478 1.043", "Cu 3.795 5.131 1.007", "Cu 5.070 -1.466 1.025", "Cu 6.363 -3.679 1.026", "Cu -0.006 2.929 1.050", "Cu 2.536 1.466 3.111", "Cu 3.797 3.651 3.116", "Cu 5.079 1.466 3.131", "Cu 6.361 3.650 3.108", "Cu 0.002 5.874 3.132", "Cu 1.272 -0.739 3.112", "Cu 2.524 5.872 3.114", "Cu 3.807 -0.730 3.108", "Al 5.049 -2.973 3.054", "Cu 6.356 -0.745 3.138", "Cu -0.007 1.458 3.123", "Cu 1.268 3.672 3.113", "Cu 0.010 -0.025 5.176", "Cu 1.308 2.220 5.171", "Cu 2.571 -0.007 5.162", "Cu 3.830 2.206 5.192", "Cu 5.100 0.009 5.205", "Cu 6.366 2.197 5.197", "Cu 0.025 4.427 5.207", "Cu 1.287 6.612 5.191", "Cu 2.559 4.419 5.194", "Cu 3.837 -2.203 5.189", "Cu 5.101 4.401 5.195", "Al 6.415 -2.189 5.266", "Al 1.321 0.713 7.208", "Cu 2.572 2.958 7.261", "Cu 3.845 0.735 7.264", "Cu 5.100 2.932 7.271", "Cu 6.374 0.733 7.277", "Cu 0.002 7.322 7.261", "Cu 1.291 5.147 7.275", "Cu 2.566 -1.486 7.261", "Cu 3.832 5.141 7.274", "Cu 5.097 -1.467 7.291", "Cu 6.372 -3.695 7.300", "Cu 0.037 2.953 7.310", "Cu 2.539 1.492 9.336", "Cu 3.819 3.684 9.343", "Cu 5.084 1.477 9.338", "Cu 6.347 3.660 9.358", "Cu -0.006 5.874 9.343", "Cu 1.253 -0.741 9.332", "Cu 2.540 5.880 9.341", "Cu 3.807 -0.728 9.340", "Cu 5.064 -2.931 9.358", "Cu 6.346 -0.711 9.358", "Al -0.042 1.496 9.422", "Cu 1.283 3.696 9.365", "Cu -0.017 -0.012 11.450", "Cu 1.270 2.221 11.460", "Al 2.532 0.003 11.431", "Cu 3.815 2.223 11.417", "Cu 5.080 0.008 11.412", "Cu 6.355 2.206 11.416", "Cu -0.003 4.405 11.426", "Cu 1.262 6.597 11.418", "Cu 2.544 4.409 11.419", "Cu 3.805 -2.208 11.418", "Cu 5.082 4.413 11.422", "Cu 6.338 -2.194 11.452"]}, "run_times": ["r²SCAN relaxation of the perfect crystal, in the DFT code (1 atoms): 12 s on 8 vCPUs (AMD EPYC).", "r²SCAN relaxation and single point of the perfect alloy, in the DFT code, 3 runs (72 atoms): 537 to 610 s each on 16 vCPUs (AMD EPYC).", "r²SCAN relaxation and single point of the alloy, slipped on one plane, in the DFT code, 18 runs (72 atoms): 448 to 583 s each on 16 vCPUs (AMD EPYC).", "PBEsol search for the perfect crystal's volume, in the DFT code (1 atoms): 4 s on 8 vCPUs (AMD EPYC).", "PBEsol single points on r²SCAN's structures, in the DFT code, 7 runs (72 atoms): 163 to 189 s each on 16 vCPUs (AMD EPYC).", "RPBE search for the perfect crystal's volume, in the DFT code (1 atoms): 6 s on 8 vCPUs (AMD EPYC).", "RPBE single points on r²SCAN's structures, in the DFT code, 7 runs (72 atoms): 152 to 172 s each on 16 vCPUs (AMD EPYC)."]}